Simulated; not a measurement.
{"property": "how strain changes a point defect's energies", "host": "crystalline InGaZnO4 with Ga and Zn ordered", "formula": "InGaZnO4", "defect": "Al on a site of Ga paired with an interstitial F", "symbol": "Al_Ga–F_i", "method": "Plane-wave PAW DFT, in a supercell of 168 sites with one k-point away from Γ, Gaussian smearing of 0.01 eV and no symmetry, at 0 K and without vibrations, dispersion or spin–orbit coupling. Each charge starts from its own lowest site, structure and spin, which a search of many sites, rebonded shapes and random moves had found in r²SCAN and HSE06, without strain and with an older build. HSE06 relaxed the atoms to 0.005 eV/Å without strain, and to 0.01 at each strain of the series. DD-r²SCAN, r²SCAN and HSEsol each moved the atoms again, without strain. Each method has its own lattice and elastic constants, and its cutoff's middle is 510 eV in HSE06, 570 eV in DD-r²SCAN, 570 eV in r²SCAN and 570 eV in HSEsol. DD-r²SCAN is a dielectric-dependent global hybrid on r²SCAN, whose 24.7% of exact exchange is the inverse of r²SCAN's optical permittivity. Each relaxed cell was searched for lower electronic states, with an open shell's net spin held. A strained one starts from the unstrained structure and magnetic order, so another form may come lower under strain. Dipoles come from the stress less the perfect supercell's, averaged over the defect's own symmetry. Charged formation energies have Kumagai and Oba's correction, with r²SCAN's static permittivity and its slope in the strain. Their dipoles take the band edge's own slope, in place of the program's estimated offset.", "known_error": "Against measurements, and as a share of their mean size, HSE06 missed the volumes of 12 dopants in Si, Ge, GaAs and diamond by 20% on average, the pressure shifts of 16 levels in Si, Ge, GaAs and InP by 19%, and the traceless dipoles of 6 defects in Si and diamond by 26%, with every clear sign right. Most of those levels' shifts are largely the band's own. No other host was checked, and so no oxide or nitride.", "definitions": "Strain and stress are positive in tension. The conventional cell's a lies along x and its b in the plane of x and y, and tensors are listed as xx, yy, zz, yz, xz and xy. The elastic dipole is minus the formation energy's slope in the strain, with the atoms' chemical potentials fixed. The relaxation volume is that energy's slope in the pressure, where 1 Å³ is 6.24 meV/GPa. It's the crystal's change of volume at a fixed number of sites. An atom's listed neighbours are only its nearest, and may leave out bonds that are over about a tenth longer. A charged defect's values depend on where its electrons go, and have the Fermi level tied to the valence band's top unless they name the conduction band. Where a strain splits either edge, dipoles and slopes take its mean, while the series takes the highest valence state and the lowest conduction one. Under biaxial strain the crystal is a film on the named plane with a free face, and under uniaxial stress a bar along the named direction with free sides, both by linear elasticity. The values hold only for the printed form and its copies under the host's symmetry. Any form on an unlike site or along an unlike bond wasn't strained, though it can lie close in energy and have slopes of the other sign.", "notes": ["By the search it can also take the charge +1 and +2, at which it wasn't strained.", "All the methods share a supercell and k-point that needn't have the host's symmetry. Where an unpaired electron has nearly equal orbitals to choose from, that can pick one or turn the dipole.", "r²SCAN has no value for the charge 0, since its spin was shared out differently."], "host_crystal": {"space_group": "P2/m", "a_b_c_Å": {"HSE06": [5.751, 3.292, 8.862], "DD-r²SCAN": [5.718, 3.272, 8.774], "r²SCAN": [5.758, 3.296, 8.828], "HSEsol": [5.709, 3.269, 8.758]}, "β_in_HSE06_degrees": 103.1, "volume_per_atom_Å3": {"HSE06": 11.67, "DD-r²SCAN": 11.42, "r²SCAN": 11.65, "HSEsol": 11.37}, "bulk_modulus_GPa": {"HSE06": 171, "DD-r²SCAN": 189, "r²SCAN": 176, "HSEsol": 187}, "elastic_constants_in_HSE06_GPa": {"C11": 278, "C12": 146, "C13": 133, "C15": 8, "C22": 283, "C23": 132, "C25": -10, "C33": 206, "C35": 2, "C44": 73, "C46": -11, "C55": 71, "C66": 66}, "band_gap_eV": {"HSE06": 3.03, "DD-r²SCAN": 4.2, "r²SCAN": 1.79, "HSEsol": 3.04}, "gap_under_pressure_meV_per_GPa": {"HSE06": 23.1, "DD-r²SCAN": 23.0, "r²SCAN": 19.7, "HSEsol": 22.7}, "dipole_to_add_per_unit_charge_for_the_conduction_band_in_HSE06_eV": [6.1, 8.3, 1.0, 0.0, 0.0, 0.0]}, "states": [{"charge": 0, "net_spin_μB": 1, "structure_in_HSE06": {"point_group_within_0.04_Å": "1", "in_words": "One Al has 1 F at 1.78 Å and 5 O at 1.83 to 2.07 Å, and lies on a site of Ga, which in the perfect crystal has 5 neighbours at a mean 1.95 Å. One F lies between the sites, with 1 Al at 1.78 Å, 1 Zn at 1.96 Å and 1 Zn at 2.13 Å. One O has 1 Ga at 1.83 Å, 1 Al at 2.07 Å, 1 F at 2.18 Å and 1 Zn at 2.21 Å, and lies 0.55 Å from a site of O, which in the perfect crystal has 4 neighbours at a mean 2.04 Å. The host's other largest moves are Ga by 0.31 Å. The largest moments, in μB, are 0.66 on O.", "nearest_atoms_Å": ["Al -0.73 -0.77 0.06", "O -0.28 1.22 -0.29", "F 1.01 -0.46 0.23", "Ga -0.93 2.85 0.26", "O -2.55 -0.70 -0.17", "O -0.02 -2.48 -0.09", "O -0.81 -0.65 1.98", "Zn 2.40 0.94 0.20", "O -0.74 -0.71 -1.96", "Zn 2.06 -2.31 0.17", "Zn 0.27 0.95 -2.42"]}, "Bader_charges_and_volumes_in_HSE06": "Al +2.59 e and 3.3 Å³; F -0.84 e and 10.0 Å³; O -0.95 e and 12.7 Å³; the perfect host's Ga +1.99 e and 8.0 Å³; the perfect host's In +1.98 e and 11.6 Å³; the perfect host's O -1.33 e and 13.1 Å³; the perfect host's Zn +1.35 e and 9.8 Å³", "elastic_dipole_eV": {"HSE06": [10.9, 12.6, 3.4, 1.6, -0.4, 0.3], "DD-r²SCAN": [11.3, 13.6, 3.4, 1.4, -0.4, 0.6], "HSEsol": [11.0, 12.6, 2.8, 1.6, -0.6, 0.4]}, "relaxation_volume_Å3": {"HSE06": 6.9, "DD-r²SCAN": 6.8, "HSEsol": 6.4}, "slopes_of_the_formation_energy": {"meV_per_%_of_biaxial_strain": {"(0 0 1)": {"HSE06": -192, "DD-r²SCAN": -207, "HSEsol": -200}}, "meV_per_%_of_strain_under_uniaxial_stress": {"[1 0 0]": {"HSE06": -56, "DD-r²SCAN": -53, "HSEsol": -55}}}}, {"charge": -1, "net_spin_μB": 0, "structure_in_HSE06": {"point_group_within_0.1_Å": "m", "in_words": "One Al has 1 F at 1.82 Å, 4 O at 1.87 to 1.93 Å and 1 O at 2.11 Å, and lies on a site of Ga, which in the perfect crystal has 5 neighbours at a mean 1.95 Å. One F lies between the sites, with 1 Al at 1.82 Å and 2 Zn at 2.00 Å.", "nearest_atoms_Å": ["Al -0.87 0.00 -0.26", "F 0.87 0.00 0.26", "O -2.72 0.00 -0.55", "O -0.27 1.79 -0.55", "O -0.27 -1.79 -0.55", "O -1.08 0.00 1.66", "Zn 1.88 1.66 -0.23", "Zn 1.87 -1.66 -0.22", "O -0.94 0.00 -2.37"]}, "Bader_charges_and_volumes_in_HSE06": "Al +2.59 e and 3.4 Å³; F -0.86 e and 9.6 Å³", "elastic_dipole_eV": {"HSE06": [6.6, 11.9, -1.6, 0.0, -0.6, 0.0], "DD-r²SCAN": [6.8, 12.3, -2.0, 0.0, -0.6, 0.0], "r²SCAN": [6.0, 11.1, -2.5, 0.0, -0.4, 0.0], "HSEsol": [6.3, 11.7, -2.2, 0.0, -0.7, 0.0]}, "relaxation_volume_Å3": {"HSE06": 3.4, "DD-r²SCAN": 3.3, "r²SCAN": 3.0, "HSEsol": 3.1}, "relaxation_volume_with_the_Fermi_level_at_the_conduction_band_Å3": {"HSE06": -0.3, "DD-r²SCAN": -0.4, "r²SCAN": -0.1, "HSEsol": -0.5}, "slopes_of_the_formation_energy": {"meV_per_%_of_biaxial_strain": {"(0 0 1)": {"HSE06": -205, "DD-r²SCAN": -215, "r²SCAN": -201, "HSEsol": -206}}, "meV_per_%_of_strain_under_uniaxial_stress": {"[1 0 0]": {"HSE06": -37, "DD-r²SCAN": -34, "r²SCAN": -32, "HSEsol": -32}}}}], "levels": [{"transition": "(0/-1)", "above_the_valence_band_eV": {"HSE06": 1.01, "DD-r²SCAN": 1.56, "HSEsol": 0.89}, "growth_of_its_distance_from_the_valence_band_meV_per_GPa": {"HSE06": -22, "DD-r²SCAN": -22, "HSEsol": -21}, "growth_of_its_distance_from_the_conduction_band_meV_per_GPa": {"HSE06": 45, "DD-r²SCAN": 45, "HSEsol": 43}}], "agreement_of_the_methods": "Each of the defect's volumes and slopes has 3 to 4 methods. Of the 8 that aren't close to zero, they agree on every sign, and their range is a median 7% of the largest size. They agree on the order of the charges' volumes.", "series_in_HSE06": {"hydrostatic_pressure": {"volume_change_%": [-1.5, 0.0, 1.5], "pressure_GPa": [2.68, 0.0, -2.45], "band_gap_eV": [3.092, 3.032, 2.974], "charge_0": {"change_in_formation_energy_meV": [109, 0, -113], "mean_distance_from_Al_to_its_1_nearest_F_Å": [1.779, 1.784, 1.789], "mean_distance_from_F_to_its_1_nearest_Al_Å": [1.779, 1.784, 1.789]}, "charge_-1": {"change_in_formation_energy_meV": [51, 0, -60], "mean_distance_from_Al_to_its_1_nearest_F_Å": [1.819, 1.819, 1.819], "mean_distance_from_F_to_its_1_nearest_Al_Å": [1.819, 1.819, 1.819]}, "(0/-1)_above_the_valence_band_eV": [0.955, 1.013, 1.066]}, "biaxial_strain_on_(0 0 1)": {"strain_%": [-2.0, -1.0, 0.0, 1.0, 2.0], "stress_GPa": [-5.47, -2.64, 0.0, 2.47, 4.77], "volume_change_per_unit_strain": 0.71, "band_gap_eV": [3.303, 3.166, 3.032, 2.904, 2.783], "rise_of_the_valence_top_beyond_its_mean_slope_meV": [0, 0, 0, -1, -5], "charge_0": {"change_in_formation_energy_meV": [391, 194, 0, -189, -371], "mean_distance_from_Al_to_its_1_nearest_F_Å": [1.773, 1.777, 1.784, 1.791, 1.8], "mean_distance_from_F_to_its_1_nearest_Al_Å": [1.773, 1.777, 1.784, 1.791, 1.8]}, "charge_-1": {"change_in_formation_energy_meV": [356, 194, 0, -211, -436], "mean_distance_from_Al_to_its_1_nearest_F_Å": [1.826, 1.825, 1.819, 1.814, 1.811], "mean_distance_from_F_to_its_1_nearest_Al_Å": [1.826, 1.825, 1.819, 1.814, 1.811]}, "(0/-1)_above_the_valence_band_eV": [0.977, 1.013, 1.013, 0.991, 0.948]}, "uniaxial_stress_along_[1 0 0]": {"strain_%": [-1.0, 0.0, 1.0], "stress_GPa": [-1.73, 0.0, 1.7], "volume_change_per_unit_strain": 0.24, "band_gap_eV": [3.063, 3.032, 3.002], "charge_0": {"change_in_formation_energy_meV": [57, 0, -54], "mean_distance_from_Al_to_its_1_nearest_F_Å": [1.773, 1.784, 1.795], "mean_distance_from_F_to_its_1_nearest_Al_Å": [1.773, 1.784, 1.795]}, "charge_-1": {"change_in_formation_energy_meV": [37, 0, -36], "mean_distance_from_Al_to_its_1_nearest_F_Å": [1.813, 1.819, 1.826], "mean_distance_from_F_to_its_1_nearest_Al_Å": [1.813, 1.819, 1.826]}, "(0/-1)_above_the_valence_band_eV": [0.992, 1.013, 1.031]}}, "run_times": ["HSE06 relaxation and search for lower states of the perfect supercell, in the DFT code (168 atoms): 39 s on one H100.", "HSE06 relaxation and search for lower states, in the DFT code (169 atoms): 36 s on one H200.", "HSE06 relaxations and searches for lower states under strain of the perfect supercell, in the DFT code, 3 runs (168 atoms): 62 to 110 s each on one H200.", "HSE06 relaxations and searches for lower states under strain, in the DFT code, 2 runs (169 atoms): 217 to 254 s each on one H200.", "HSE06 relaxation and search for lower states, in the DFT code (169 atoms): 40 s on one H100.", "DD-r²SCAN relaxation and search for lower states of the perfect supercell, in the DFT code (168 atoms): 48 s on one H200.", "DD-r²SCAN relaxation and search for lower states, in the DFT code, 2 runs (169 atoms): 51 to 72 s each on one H200.", "r²SCAN relaxation and search for lower states of the perfect supercell, in the DFT code (168 atoms): 88 s on 16 vCPUs (AMD EPYC).", "r²SCAN relaxation and search for lower states, in the DFT code, 2 runs (169 atoms): 170 to 633 s each on 16 vCPUs (AMD EPYC).", "HSEsol relaxation and search for lower states of the perfect supercell, in the DFT code (168 atoms): 53 s on one H200.", "HSEsol relaxation and search for lower states, in the DFT code, 2 runs (169 atoms): 53 to 55 s each on one H200."]}